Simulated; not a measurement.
{"subject": "Diffusion of Sn along the (10-12)[1-210] symmetric tilt boundary of Ru (hcp)", "series": ["Solutes and the host's own atoms diffusing along the (10-12)[1-210] symmetric tilt boundary of Ru (hcp), in which the moving element changes", "Diffusion of Sn along grain boundaries of Ru (hcp), in which the boundary changes", "Diffusion of Sn along the (10-12)[1-210] symmetric tilt boundary of metals, in which the host changes"], "method": "Plane-wave PAW r²SCAN, at a cutoff of 450 eV, with no spin–orbit coupling, zero-point energy, tunnelling or entropy. The periodic cell has 128 sites and one defect, 8.3 Å from its images. Its size is fixed, as are the atoms at its second boundary, 12.7 Å away. The perfect crystal's cell has 96 sites, and meshes that are about as dense. A learned potential proposed the defect's forms and the hops between them, some of several atoms at once, within about 4.5 Å of the boundary. An optimiser of ours then relaxed on r²SCAN's forces the forms that might be lowest, and the forms and saddles of the lowest routes, aiming at 0.03 eV/Å, on 6 k-points and with a Gaussian smearing of 0.25 eV. Those runs had no spin. It passed by those of the host's hops that the potential, corrected by the case's DFT results, put about 0.3 eV or more under their route's top. Hops in which atoms pass from site to site in a ring round the cell were left out. Each relaxed hop was traced from end to end, in steps that move no atom by more than about 1 Å, so a short one may have no points but its ends and its top. No frequencies were calculated. Each energy is a single point on 36 k-points, with a search for lower electronic states, extrapolated from a smearing of 0.15 eV. There the program solves a few k-points and interpolates to the rest, and the search's trials take a coarser mesh. The other methods are such single points on r²SCAN's deciding structures, on 36 k-points, scaled to their own volume of Ru: PBEsol (360 eV, lengths × 0.9954) and RPBE (360 eV, lengths × 1.0116). Lengths, charges and moments are r²SCAN's. A route is a chain of hops that carries Sn on without end, at least partly along the named direction, and its migration barrier is its highest point over that defect's lowest form. A guest and its vacancy or extra atom travel together, within about half the cell's width, so routes on which they part are left out. Each activation energy counts from the lowest state in its own cell, so where the boundary binds the mover it can have a higher one than the crystal and still carry more. An activation energy adds the cost of forming that defect from the lowest state of Sn in the same cell, with the host's atoms taken from or given to the perfect crystal.", "known_errors": "In random cases without a gap, a second search, twice as hard and on another potential, changed the easiest direction's value by 0.03 eV on average (2% of the mean value), and by over 0.1 eV in 4 of 32, and the other direction's by 0.02 eV on average (1% of the mean value), and by over 0.1 eV in 3 of 32. In tests, mostly of metals' grain boundaries, a new search in a cell of about twice the area changed the easiest direction's value by 0.15 eV on average (8% of the mean value), and by over 0.1 eV in 7 of 12, and the other direction's by 0.13 eV on average (6% of the mean value), and by over 0.1 eV in 3 of 11. One ordered boundary or interface at 0 K isn't a real one, which is more disordered and has many routes.", "lab_check": "This sort missed its lab check, of activation energies in metals. Differences between guests in one metal were off by 0.41 eV, or 148% of their measured size. Differences between metals' self-diffusion were off by 0.50 eV, or 54% of their measured size. Most guests' measurements are of the triple product, which includes segregation, and were compared with the route's top over the guest in the perfect crystal. The median of three of our higher-energy boundaries stood for a polycrystal. Each was taken in its easiest direction, though a real polycrystal needs the harder ones too.", "clean_boundary": {"method": "r²SCAN", "crystal": "hcp", "disorientation_deg": 84.59, "energy_J_m2": 0.97, "excess_volume_A": 0.09, "work_of_separation_J_m2": 5.69, "roomiest_hole_radius_A": 1.89, "roomiest_hole_radius_in_the_bulk_A": 1.89, "repeat_in_coincidence_cells": 1, "found_by": "A search of 2,447 trials on interatomic potentials, ranked by the learned PET-MAD, varied the grains' slide, the boundary's number of atoms and its repeat, at the crystal's composition. r²SCAN relaxed the lowest candidates, and this is the lowest of those that ended soundly, or the simplest that ties with it."}, "in_the_perfect_crystal": [{"defect": "Sn on a site", "searched": {"PET-MAD": {"starts": 5, "forms": 1}, "r²SCAN": {"forms": 1}}, "forms": [{"form": "A", "Sn": {"neighbours_A": {"Ru": [2.72, 2.72, 2.72, 2.72, 2.72, 2.72, 2.76, 2.76, 2.76, 2.76, 2.76, 2.77]}, "next_atom_beyond_those_A": 3.78, "Voronoi_volume_A3": 14.5, "from_the_nearest_Ru_site_A": 0.0, "Bader_charge_e": 0.64}, "over_the_lowest_form_eV": {"r²SCAN": 0.0}}], "lowest_form_over_the_lowest_state_of_Sn_here_eV": {"r²SCAN": 0.0, "PBEsol": 0.0, "RPBE": 0.0}}, {"defect": "Sn in place of Ru, with one Ru vacancy", "searched": {"PET-MAD": {"starts": 40, "forms": 8, "paths": 30}, "r²SCAN": {"forms": 3, "paths": 3, "further_tops_looked_at": 3}}, "forms": [{"form": "A", "Sn": {"neighbours_A": {"Ru": [2.66, 2.66, 2.69, 2.69, 2.76, 2.76, 2.77, 2.82, 2.82, 2.83, 2.83]}, "next_atom_beyond_those_A": 3.67, "Voronoi_volume_A3": 16.1, "from_the_nearest_Ru_site_A": 0.16, "Bader_charge_e": 0.6}, "emptiest_Ru_site_before_it_was_emptied": {"neighbours_A": {"Ru": [2.64, 2.64, 2.64, 2.64, 2.64, 2.64, 2.7, 2.7, 2.7, 2.7, 2.7, 2.7]}, "next_atom_beyond_those_A": 3.78, "Voronoi_volume_A3": 13.5}, "nearest_atom_to_that_site_now_A": 2.48, "Sn_to_that_A": 2.48, "over_the_lowest_form_eV": {"r²SCAN": 0.0}}, {"form": "B", "Sn": {"neighbours_A": {"Ru": [2.68, 2.68, 2.7, 2.71, 2.71, 2.73, 2.77, 2.77, 2.81, 2.82, 2.9]}, "next_atom_beyond_those_A": 3.67, "Voronoi_volume_A3": 16.0, "from_the_nearest_Ru_site_A": 0.13, "Bader_charge_e": 0.59}, "emptiest_Ru_site_before_it_was_emptied": {"neighbours_A": {"Ru": [2.64, 2.64, 2.64, 2.64, 2.64, 2.64, 2.7, 2.7, 2.7, 2.7, 2.7, 2.7]}, "next_atom_beyond_those_A": 3.78, "Voronoi_volume_A3": 13.5}, "nearest_atom_to_that_site_now_A": 2.57, "Sn_to_that_A": 2.57, "over_the_lowest_form_eV": {"r²SCAN": 0.1}}], "lowest_form_over_the_lowest_state_of_Sn_here_eV": {"r²SCAN": 2.25, "PBEsol": 2.44, "RPBE": 2.1}, "main_hops": [{"hop": 1, "between_forms": ["B", "B"], "atoms_that_move_A": [["Sn", 2.44]], "Sn_at_the_top": {"neighbours_A": {"Ru": [2.46, 2.52, 2.52, 2.59, 2.9, 2.9, 2.91, 2.91]}, "next_atom_beyond_those_A": 3.49, "Voronoi_volume_A3": 17.8, "Bader_charge_e": 0.67}, "top_over_its_two_ends_eV": {"r²SCAN": [0.96, 0.96]}, "top_over_the_lowest_form_eV": {"r²SCAN": 1.06}}, {"hop": 2, "between_forms": ["B", "one that isn't listed"], "atoms_that_move_A": [["Ru", 2.6]], "Ru_at_the_top": {"neighbours_A": {"Ru": [2.38, 2.44, 2.44, 2.54, 2.79, 2.79, 2.84, 2.84]}, "next_atom_beyond_those_A": 3.42, "Voronoi_volume_A3": 16.8, "Bader_charge_e": 0.08}, "top_over_the_lowest_form_eV": {"r²SCAN": 2.52}}, {"hop": 3, "between_forms": ["B", "B"], "atoms_that_move_A": [["Ru", 2.8]], "Ru_at_the_top": {"neighbours_A": {"Ru": [2.35, 2.48, 2.48, 2.79, 2.79, 2.79, 2.79], "Sn": [2.63]}, "next_atom_beyond_those_A": 3.43, "Voronoi_volume_A3": 16.9, "Bader_charge_e": -0.01}, "top_over_its_two_ends_eV": {"r²SCAN": [2.44, 2.44]}, "top_over_the_lowest_form_eV": {"r²SCAN": 2.53}}], "lowest_route_in_any_direction": {"hops_in_a_repeat": 5, "repeat_A": 2.7, "highest_hop": 3, "migration_barrier_eV": {"r²SCAN": 2.53, "PBEsol": 2.62, "RPBE": 2.34}}}, {"defect": "Sn as an interstitial, or on a site beside an interstitial Ru atom", "not_calculated": "The learned potential put this defect's forms, and any routes that it found, over 1 eV above another's."}], "at_the_boundary": [{"defect": "Sn on a site", "searched": {"PET-MAD": {"starts": 22, "forms": 6}, "r²SCAN": {"forms": 1}}, "forms": [{"form": "A", "Sn": {"height_A": 0.0, "neighbours_A": {"Ru": [2.65, 2.73, 2.73, 2.77, 2.78, 2.78, 2.78, 2.98, 2.98, 2.99, 2.99, 3.0, 3.0]}, "next_atom_beyond_those_A": 3.73, "Voronoi_volume_A3": 15.9, "from_the_nearest_Ru_site_A": 0.01, "Bader_charge_e": 0.61}, "over_the_lowest_form_eV": {"r²SCAN": 0.0}}], "lowest_form_over_the_lowest_state_of_Sn_here_eV": {"r²SCAN": 0.0, "PBEsol": 0.0, "RPBE": 0.0}}, {"defect": "Sn in place of Ru, with one Ru vacancy", "searched": {"PET-MAD": {"starts": 122, "forms": 108, "paths": 386}, "r²SCAN": {"forms": 18, "paths": 17, "further_tops_looked_at": 31}}, "forms": [{"form": "A", "Sn": {"height_A": 0.0, "neighbours_A": {"Ru": [2.72, 2.72, 2.8, 2.8, 2.8, 2.8, 2.89, 2.89, 2.89, 2.89, 3.0, 3.0]}, "next_atom_beyond_those_A": 3.64, "Voronoi_volume_A3": 16.7, "from_the_nearest_Ru_site_A": 0.2, "Bader_charge_e": 0.56}, "emptiest_Ru_site_before_it_was_emptied": {"height_A": 0.0, "neighbours_A": {"Ru": [2.53, 2.53, 2.53, 2.53, 2.59, 2.64, 2.64, 2.64, 2.64, 2.7, 2.7]}, "next_atom_beyond_those_A": 3.55, "Voronoi_volume_A3": 12.9}, "nearest_atom_to_that_site_now_A": 2.39, "Sn_to_that_A": 2.39, "over_the_lowest_form_eV": {"r²SCAN": 0.0}}, {"form": "B", "Sn": {"height_A": 0.0, "neighbours_A": {"Ru": [2.64, 2.75, 2.76, 2.77, 2.78, 2.8, 2.8, 2.94, 2.94, 2.96, 2.96, 2.98, 2.98]}, "next_atom_beyond_those_A": 3.75, "Voronoi_volume_A3": 15.8, "from_the_nearest_Ru_site_A": 0.03, "Bader_charge_e": 0.59}, "emptiest_Ru_site_before_it_was_emptied": {"height_A": 0.0, "neighbours_A": {"Ru": [2.53, 2.53, 2.53, 2.53, 2.59, 2.64, 2.64, 2.64, 2.64, 2.7, 2.7]}, "next_atom_beyond_those_A": 3.55, "Voronoi_volume_A3": 12.9}, "nearest_atom_to_that_site_now_A": 2.42, "Sn_to_that_A": 3.72, "over_the_lowest_form_eV": {"r²SCAN": 0.63}}, {"form": "C", "Sn": {"height_A": 2.88, "neighbours_A": {"Ru": [2.67, 2.67, 2.69, 2.69, 2.71, 2.73, 2.73, 2.76, 2.76, 2.78, 2.79, 3.12]}, "next_atom_beyond_those_A": 3.76, "Voronoi_volume_A3": 14.7, "from_the_nearest_Ru_site_A": 0.04, "Bader_charge_e": 0.61}, "emptiest_Ru_site_before_it_was_emptied": {"height_A": 0.0, "neighbours_A": {"Ru": [2.53, 2.53, 2.53, 2.53, 2.59, 2.64, 2.64, 2.64, 2.64, 2.7, 2.7]}, "next_atom_beyond_those_A": 3.55, "Voronoi_volume_A3": 12.9}, "nearest_atom_to_that_site_now_A": 2.33, "Sn_to_that_A": 4.07, "over_the_lowest_form_eV": {"r²SCAN": 0.93}}, {"form": "D", "Sn": {"height_A": 0.0, "neighbours_A": {"Ru": [2.64, 2.72, 2.72, 2.84, 2.84, 2.89, 2.94, 2.94, 2.99, 2.99, 3.07, 3.07]}, "next_atom_beyond_those_A": 3.58, "Voronoi_volume_A3": 18.0, "from_the_nearest_Ru_site_A": 0.16, "Bader_charge_e": 0.57}, "emptiest_Ru_site_before_it_was_emptied": {"height_A": 0.0, "neighbours_A": {"Ru": [2.59, 2.67, 2.67, 2.67, 2.67, 2.7, 2.7, 2.93, 2.93, 2.93, 2.93, 2.94, 2.94]}, "next_atom_beyond_those_A": 3.74, "Voronoi_volume_A3": 14.8}, "nearest_atom_to_that_site_now_A": 2.5, "Sn_to_that_A": 2.54, "over_the_lowest_form_eV": {"r²SCAN": 1.18}}, {"form": "E", "Sn": {"height_A": 0.05, "neighbours_A": {"Ru": [2.65, 2.73, 2.74, 2.75, 2.75, 2.78, 2.79, 2.93, 2.93, 3.01, 3.01, 3.03]}, "next_atom_beyond_those_A": 3.7, "Voronoi_volume_A3": 16.4, "from_the_nearest_Ru_site_A": 0.06, "Bader_charge_e": 0.55}, "emptiest_Ru_site_before_it_was_emptied": {"height_A": 2.92, "neighbours_A": {"Ru": [2.6, 2.6, 2.63, 2.63, 2.63, 2.65, 2.65, 2.7, 2.7, 2.74, 2.74, 2.94]}, "next_atom_beyond_those_A": 3.77, "Voronoi_volume_A3": 13.6}, "nearest_atom_to_that_site_now_A": 2.57, "Sn_to_that_A": 2.88, "over_the_lowest_form_eV": {"r²SCAN": 1.39}}, {"form": "F", "Sn": {"height_A": 2.85, "neighbours_A": {"Ru": [2.65, 2.65, 2.69, 2.7, 2.72, 2.76, 2.76, 2.76, 2.76, 2.83, 2.84]}, "next_atom_beyond_those_A": 3.78, "Voronoi_volume_A3": 15.7, "from_the_nearest_Ru_site_A": 0.08, "Bader_charge_e": 0.59}, "emptiest_Ru_site_before_it_was_emptied": {"height_A": 0.0, "neighbours_A": {"Ru": [2.59, 2.67, 2.67, 2.67, 2.67, 2.7, 2.7, 2.93, 2.93, 2.93, 2.93, 2.94, 2.94]}, "next_atom_beyond_those_A": 3.74, "Voronoi_volume_A3": 14.8}, "nearest_atom_to_that_site_now_A": 2.51, "Sn_to_that_A": 2.86, "over_the_lowest_form_eV": {"r²SCAN": 1.7}}], "lowest_form_over_the_lowest_state_of_Sn_here_eV": {"r²SCAN": 0.9, "PBEsol": 1.04, "RPBE": 0.88}, "main_hops": [{"hop": 1, "between_forms": ["D", "D"], "atoms_that_move_A": [["Sn", 2.38]], "Sn_at_the_top": {"height_A": 0.0, "neighbours_A": {"Ru": [2.6, 2.6, 2.66, 2.66, 2.8, 2.8]}, "next_atom_beyond_those_A": 3.28, "Voronoi_volume_A3": 19.7, "Bader_charge_e": 0.65}, "top_over_its_two_ends_eV": {"r²SCAN": [0.48, 0.48]}, "top_over_the_lowest_form_eV": {"r²SCAN": 1.65}}, {"hop": 2, "between_forms": ["D", "B"], "atoms_that_move_A": [["Ru", 2.36]], "Ru_at_the_top": {"height_A": 0.0, "neighbours_A": {"Ru": [2.44, 2.44, 2.51, 2.51, 2.76, 2.92, 3.0]}, "next_atom_beyond_those_A": 3.1, "Voronoi_volume_A3": 17.6, "Bader_charge_e": 0.05, "moment_muB": 0.67}, "top_over_its_two_ends_eV": {"r²SCAN": [1.55, 2.09]}, "top_over_the_lowest_form_eV": {"r²SCAN": 2.72}}, {"hop": 3, "between_forms": ["E", "F"], "atoms_that_move_A": [["Sn", 2.81]], "Sn_at_the_top": {"height_A": 1.68, "neighbours_A": {"Ru": [2.49, 2.49, 2.5, 2.5]}, "next_atom_beyond_those_A": 2.96, "Voronoi_volume_A3": 18.3, "Bader_charge_e": 0.66}, "top_over_its_two_ends_eV": {"r²SCAN": [1.49, 1.18]}, "top_over_the_lowest_form_eV": {"r²SCAN": 2.88}}, {"hop": 4, "between_forms": ["E", "one that isn't listed"], "atoms_that_move_A": [["Ru", 2.66]], "Ru_at_the_top": {"height_A": 2.14, "neighbours_A": {"Ru": [2.41, 2.5, 2.51, 2.64, 2.88, 2.95, 3.02], "Sn": [2.64]}, "next_atom_beyond_those_A": 3.33, "Voronoi_volume_A3": 17.2, "Bader_charge_e": -0.04}, "top_over_the_lowest_form_eV": {"r²SCAN": 3.19}}, {"hop": 5, "between_forms": ["C", "F"], "atoms_that_move_A": [["Ru", 2.41]], "Ru_at_the_top": {"height_A": 0.04, "neighbours_A": {"Ru": [2.43, 2.44, 2.46, 2.46]}, "next_atom_beyond_those_A": 2.91, "Voronoi_volume_A3": 17.5, "Bader_charge_e": 0.08, "moment_muB": 0.69}, "top_over_its_two_ends_eV": {"r²SCAN": [2.31, 1.54]}, "top_over_the_lowest_form_eV": {"r²SCAN": 3.24}}], "lowest_route_along_[1-210]": {"hops_in_a_repeat": 7, "repeat_A": {"[1-210]": 2.7, "[10-1-1]": 0.0}, "highest_hop": 2, "migration_barrier_eV": {"r²SCAN": 2.72, "PBEsol": 2.85, "RPBE": 2.5}}, "lowest_route_along_[10-1-1]": {"hops_in_a_repeat": 14, "repeat_A": {"[1-210]": 0.0, "[10-1-1]": 6.33}, "highest_hop": 5, "migration_barrier_eV": {"r²SCAN": 3.24, "PBEsol": 3.41, "RPBE": 3.03}}}, {"defect": "Sn as an interstitial, or on a site beside an interstitial Ru atom", "not_calculated": "The learned potential put this defect's forms, and any routes that it found, over 1 eV above another's."}], "result": {"in the perfect crystal": {"carried_in_r²SCAN_by": "Sn in place of Ru, with one Ru vacancy", "activation_energy_eV": {"r²SCAN": 4.78, "PBEsol": 5.06, "RPBE": 4.44}}, "along [1-210]": {"carried_in_r²SCAN_by": "Sn in place of Ru, with one Ru vacancy", "activation_energy_eV": {"r²SCAN": 3.62, "PBEsol": 3.89, "RPBE": 3.38}}, "along [10-1-1]": {"carried_in_r²SCAN_by": "Sn in place of Ru, with one Ru vacancy", "activation_energy_eV": {"r²SCAN": 4.14, "PBEsol": 4.45, "RPBE": 3.91}}, "segregation_energy_eV_negative_if_bound": {"r²SCAN": -0.5, "PBEsol": -0.55, "RPBE": -0.5}, "easiest_top_over_the_lowest_state_in_the_perfect_crystal_eV": {"r²SCAN": 3.12, "PBEsol": 3.34, "RPBE": 2.88}, "easiest_direction_less_the_perfect_crystal_eV": {"r²SCAN": -1.16, "PBEsol": -1.17, "RPBE": -1.06}, "agreement": "The methods agree on the sign. In r²SCAN, PBEsol and RPBE the activation energy is lower along the boundary. They span 0.11 eV, or 9% of the largest.", "with_the_segregation_energy_counted": {"about": "That difference plus the segregation energy is the change in the activation energy of the flux of Sn, while it's dilute and in equilibrium with the perfect crystal. A strongly bound one soon fills its sites, and then gains less.", "easiest_direction_less_the_perfect_crystal_eV": {"r²SCAN": -1.66, "PBEsol": -1.72, "RPBE": -1.56}, "agreement": "The methods agree on the sign. In r²SCAN, PBEsol and RPBE that flux has a lower activation energy along the boundary. They span 0.16 eV, or 9% of the largest."}, "log10_rates": {"about": "The common logarithm of (kT/h) exp(−E/kT), per second, with that activation energy as E. The prefactor is assumed, and entropies and correlation are left out, so it may be off by a few powers of ten.", "at_100_C": {"easiest direction": {"r²SCAN": -36.0, "PBEsol": -39.6, "RPBE": -32.8, "spread": 6.8}, "perfect crystal": {"r²SCAN": -51.7, "PBEsol": -55.4, "RPBE": -47.1, "spread": 8.3}}, "at_400_C": {"easiest direction": {"r²SCAN": -14.0, "PBEsol": -16.0, "RPBE": -12.2, "spread": 3.8}, "perfect crystal": {"r²SCAN": -22.6, "PBEsol": -24.7, "RPBE": -20.1, "spread": 4.6}}}}, "structures": {"of": "Sn in place of Ru, with one Ru vacancy, at the boundary, relaxed in r²SCAN", "cell_A": [[5.4082, 6.3328, 0.0], [-5.4082, 6.3328, 0.0], [0.0, 0.0, 25.3881]], "boundary_at_z_A": 12.69, "symbols": "Ru Ru Ru Ru Ru Ru Ru Ru Ru Ru Ru Ru Ru Ru Ru Ru Ru Ru Ru Ru Ru Ru Ru Ru Ru Ru Ru Ru Ru Ru Ru Ru Ru Ru Ru Ru Ru Ru Ru Ru Ru Ru Ru Ru Ru Ru Ru Ru Ru Ru Ru Ru Ru Ru Ru Ru Ru Ru Ru Ru Ru Ru Ru Ru Ru Ru Ru Ru Ru Ru Ru Ru Ru Ru Ru Ru Ru Ru Ru Ru Ru Ru Ru Ru Ru Ru Ru Ru Ru Ru Ru Ru Ru Ru Ru Ru Ru Ru Ru Ru Ru Ru Ru Ru Ru Ru Ru Ru Ru Ru Ru Ru Ru Ru Ru Ru Ru Ru Ru Ru Ru Ru Ru Ru Ru Ru Sn", "lowest_form_A": [[-2.7, 10.18, 0.0], [-2.7, 7.59, 0.0], [-1.35, 12.03, 1.31], [-1.35, 9.3, 1.95], [-1.35, 9.3, 23.44], [-1.35, 12.03, 24.08], [0.0, 3.85, 0.0], [0.0, 1.26, 0.0], [1.35, 5.7, 1.31], [1.35, 2.97, 1.95], [1.35, 2.97, 23.44], [1.35, 5.7, 24.08], [0.0, 10.18, 0.0], [0.0, 7.59, 0.0], [1.35, 12.03, 1.31], [1.35, 9.3, 1.95], [1.35, 9.3, 23.44], [1.35, 12.03, 24.08], [2.7, 10.18, 0.0], [2.7, 7.59, 0.0], [4.06, 12.03, 1.31], [4.06, 9.3, 1.95], [4.06, 9.3, 23.44], [4.06, 12.03, 24.08], [-2.7, 7.3, 2.93], [-2.7, 11.05, 3.45], [-1.35, 9.06, 4.54], [-1.35, 6.48, 5.03], [-2.7, 10.78, 6.1], [-2.7, 8.19, 6.64], [-1.34, 12.52, 7.66], [-1.35, 9.93, 8.18], [-2.7, 7.93, 9.29], [-2.7, 11.69, 9.73], [-1.38, 9.64, 10.78], [-1.36, 6.99, 11.39], [-1.36, 6.99, 14.0], [-1.38, 9.64, 14.61], [-2.7, 11.69, 15.66], [-2.7, 7.93, 16.1], [-1.35, 9.93, 17.2], [-1.34, 12.52, 17.73], [-2.7, 8.19, 18.75], [-2.7, 10.78, 19.29], [-1.35, 6.48, 20.36], [-1.35, 9.06, 20.85], [-2.7, 11.05, 21.94], [-2.7, 7.3, 22.46], [0.0, 0.97, 2.92], [0.0, 4.72, 3.45], [1.35, 2.73, 4.54], [1.35, 0.14, 5.03], [0.0, 4.46, 6.08], [0.0, 1.86, 6.63], [1.34, 6.19, 7.66], [1.35, 3.6, 8.18], [0.01, 1.6, 9.26], [0.0, 5.35, 9.81], [1.38, 3.31, 10.78], [1.37, 0.66, 11.39], [-0.03, 2.47, 12.7], [-0.01, 5.04, 12.69], [1.37, 0.66, 14.0], [1.38, 3.31, 14.61], [0.0, 5.35, 15.58], [0.01, 1.6, 16.12], [1.35, 3.6, 17.2], [1.34, 6.19, 17.72], [0.0, 1.86, 18.76], [0.0, 4.46, 19.3], [1.35, 0.14, 20.36], [1.35, 2.73, 20.85], [0.0, 4.72, 21.94], [0.0, 0.97, 22.46], [0.0, 7.3, 2.92], [0.0, 11.05, 3.45], [1.35, 9.07, 4.53], [1.35, 6.48, 5.02], [0.0, 10.8, 6.08], [0.0, 8.19, 6.63], [1.35, 12.52, 7.67], [1.35, 9.93, 8.17], [-0.01, 7.93, 9.26], [0.0, 11.69, 9.82], [1.36, 9.7, 10.74], [1.35, 7.03, 11.32], [0.03, 8.8, 12.7], [0.02, 11.38, 12.69], [1.35, 7.03, 14.06], [1.36, 9.7, 14.65], [0.0, 11.69, 15.58], [-0.01, 7.93, 16.12], [1.35, 9.92, 17.22], [1.35, 12.52, 17.71], [0.0, 8.19, 18.76], [0.0, 10.8, 19.3], [1.35, 6.48, 20.36], [1.35, 9.07, 20.86], [0.0, 11.05, 21.94], [0.0, 7.3, 22.46], [2.7, 7.3, 2.92], [2.7, 11.05, 3.45], [4.06, 9.07, 4.53], [4.06, 6.48, 5.02], [2.7, 10.79, 6.09], [2.7, 8.19, 6.62], [4.06, 12.52, 7.67], [4.06, 9.93, 8.17], [2.7, 7.92, 9.24], [2.71, 11.69, 9.79], [4.05, 9.7, 10.74], [4.06, 7.03, 11.32], [2.7, 8.83, 12.69], [2.71, 11.44, 12.69], [4.06, 7.03, 14.06], [4.05, 9.7, 14.65], [2.7, 11.69, 15.6], [2.71, 7.92, 16.15], [4.06, 9.92, 17.22], [4.06, 12.52, 17.71], [2.7, 8.19, 18.77], [2.7, 10.79, 19.3], [4.06, 6.48, 20.36], [4.06, 9.07, 20.86], [2.7, 11.05, 21.94], [2.7, 7.3, 22.47], [-2.7, 11.21, 12.69]], "top_of_the_easiest_route_A": [[-2.7, 10.18, 0.0], [-2.7, 7.59, 0.0], [-1.35, 12.03, 1.31], [-1.35, 9.3, 1.95], [-1.35, 9.3, 23.44], [-1.35, 12.03, 24.08], [0.0, 3.85, 0.0], [0.0, 1.26, 0.0], [1.35, 5.7, 1.31], [1.35, 2.97, 1.95], [1.35, 2.97, 23.44], [1.35, 5.7, 24.08], [0.0, 10.18, 0.0], [0.0, 7.59, 0.0], [1.35, 12.03, 1.31], [1.35, 9.3, 1.95], [1.35, 9.3, 23.44], [1.35, 12.03, 24.08], [2.7, 10.18, 0.0], [2.7, 7.59, 0.0], [4.06, 12.03, 1.31], [4.06, 9.3, 1.95], [4.06, 9.3, 23.44], [4.06, 12.03, 24.08], [-2.7, 7.3, 2.92], [-2.7, 11.05, 3.44], [-1.35, 9.07, 4.52], [-1.35, 6.48, 5.01], [-2.7, 10.79, 6.06], [-2.7, 8.19, 6.61], [-1.35, 12.52, 7.64], [-1.35, 9.93, 8.14], [-2.7, 7.92, 9.24], [-2.7, 11.7, 9.75], [-1.34, 9.68, 10.71], [-1.32, 6.97, 11.36], [-2.73, 8.8, 12.69], [-1.32, 6.97, 14.03], [-1.34, 9.67, 14.68], [-2.7, 11.7, 15.64], [-2.7, 7.92, 16.14], [-1.35, 9.93, 17.25], [-1.35, 12.52, 17.75], [-2.7, 8.19, 18.77], [-2.7, 10.8, 19.33], [-1.35, 6.48, 20.38], [-1.35, 9.07, 20.87], [-2.7, 11.05, 21.95], [-2.7, 7.3, 22.47], [0.0, 0.97, 2.92], [0.0, 4.72, 3.44], [1.35, 2.73, 4.52], [1.35, 0.15, 5.01], [0.0, 4.46, 6.05], [0.0, 1.86, 6.61], [1.35, 6.18, 7.64], [1.36, 3.59, 8.12], [0.02, 1.59, 9.25], [0.01, 5.35, 9.75], [1.34, 3.29, 10.66], [1.35, 0.65, 11.38], [-0.11, 3.58, 12.69], [1.35, 0.64, 14.01], [1.34, 3.29, 14.72], [0.01, 5.35, 15.64], [0.02, 1.59, 16.14], [1.36, 3.59, 17.26], [1.35, 6.18, 17.74], [0.0, 1.86, 18.78], [0.0, 4.46, 19.34], [1.36, 0.15, 20.38], [1.36, 2.73, 20.86], [0.0, 4.72, 21.95], [0.0, 0.97, 22.47], [-0.0, 7.3, 2.91], [0.0, 11.06, 3.44], [1.35, 9.07, 4.52], [1.35, 6.48, 5.01], [0.0, 10.79, 6.06], [0.0, 8.19, 6.61], [1.35, 12.51, 7.65], [1.35, 9.93, 8.14], [-0.02, 7.93, 9.22], [-0.0, 11.68, 9.77], [1.34, 9.69, 10.73], [1.32, 7.09, 11.28], [-0.02, 8.82, 12.69], [0.05, 11.4, 12.69], [1.32, 7.09, 14.11], [1.34, 9.69, 14.65], [-0.0, 11.68, 15.62], [-0.02, 7.93, 16.16], [1.35, 9.93, 17.24], [1.35, 12.51, 17.73], [0.0, 8.19, 18.78], [0.0, 10.79, 19.32], [1.35, 6.48, 20.38], [1.35, 9.07, 20.87], [0.0, 11.06, 21.95], [-0.0, 7.3, 22.48], [2.7, 7.3, 2.91], [2.7, 11.06, 3.44], [4.06, 9.07, 4.52], [4.06, 6.48, 5.01], [2.7, 10.79, 6.06], [2.7, 8.19, 6.61], [4.05, 12.51, 7.66], [4.06, 9.92, 8.1], [2.71, 7.91, 9.22], [2.69, 11.69, 9.8], [4.02, 9.69, 10.63], [4.11, 7.07, 11.33], [2.75, 8.85, 12.69], [2.79, 11.41, 12.69], [4.11, 7.07, 14.05], [4.02, 9.69, 14.76], [2.69, 11.69, 15.6], [2.71, 7.91, 16.16], [4.06, 9.93, 17.28], [4.06, 12.51, 17.73], [2.7, 8.19, 18.78], [2.7, 10.79, 19.33], [4.06, 6.48, 20.38], [4.06, 9.07, 20.87], [2.71, 11.06, 21.95], [2.7, 7.3, 22.48], [-2.83, 11.44, 12.69]]}, "run_times": ["search for forms and paths on the learned potential PET-MAD, 14 runs (95 to 128 atoms): 2 to 2,326 s each on 8 vCPUs (AMD EPYC, Intel Xeon).", "search for forms and paths on the learned potential PET-MAD, 2 runs (127 to 129 atoms): 1,080 to 6,923 s each on 16 vCPUs (AMD EPYC, Intel Xeon).", "force constants on the learned potential PET-MAD, from which DFT's optimiser starts, 12 runs (127 to 128 atoms): 31 to 166 s each on 8 vCPUs (AMD EPYC, Intel Xeon).", "r²SCAN relaxations of forms, paths and saddles in the DFT code, 17 runs (127 to 128 atoms): 13 to 232 s each on one H100.", "r²SCAN single point, with a search for lower electronic states, in the DFT code, 12 runs (127 to 128 atoms): 42 to 65 s each on one H100.", "PBEsol stresses of the perfect crystal, for its lattice, in the DFT code (2 atoms): 13 s on 16 vCPUs (AMD EPYC).", "PBEsol single point, with a search for lower electronic states, in the DFT code, 5 runs (127 to 128 atoms): 22 to 23 s each on one H100.", "RPBE stresses of the perfect crystal, for its lattice, in the DFT code (2 atoms): 13 s on 16 vCPUs (AMD EPYC).", "RPBE single point, with a search for lower electronic states, in the DFT code, 5 runs (127 to 128 atoms): 22 to 35 s each on one H100.", "r²SCAN single point, with a search for lower electronic states, in the DFT code (128 atoms): 682 s on 16 vCPUs (AMD EPYC).", "PBEsol single point, with a search for lower electronic states, in the DFT code (128 atoms): 284 s on 16 vCPUs (AMD EPYC).", "RPBE single point, with a search for lower electronic states, in the DFT code (128 atoms): 331 s on 16 vCPUs (AMD EPYC).", "r²SCAN relaxations of forms, paths and saddles in the DFT code, 7 runs (95 to 96 atoms): 186 to 568 s each on 8 vCPUs (AMD EPYC, AMD EPYC 9755).", "r²SCAN single point, with a search for lower electronic states, in the DFT code, 7 runs (95 to 96 atoms): 676 to 1,143 s each on 8 vCPUs (AMD EPYC, AMD EPYC 9755).", "PBEsol single point, with a search for lower electronic states, in the DFT code, 5 runs (95 to 96 atoms): 238 to 513 s each on 8 vCPUs (AMD EPYC, AMD EPYC 9755).", "RPBE single point, with a search for lower electronic states, in the DFT code, 5 runs (95 to 96 atoms): 251 to 523 s each on 8 vCPUs (AMD EPYC, AMD EPYC 9755)."]}